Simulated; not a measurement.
{"title": "Ordered monolayers of R–NH₂ (R = octyl) on bare tetragonal W₂N(001), of the β-Mo₂N type, with an N-rich top layer", "method": "Plane-wave PAW DFT in VASP 6.6.1, at 0 K with no vibrations. rev-vdW-DF2 relaxed the structures, and r²SCAN+rVV10, optB88-vdW and BEEF-vdW are single points on those. The three vdW-DFs use VASP's recommended PAW datasets at 500 eV, and r²SCAN+rVV10 harder ones at 600 eV. The single points have real-space projectors, a dipole correction and on a metal a finer mesh of k-points than the relaxations. Smearing is Gaussian, of 0.15 eV on a metal and otherwise 0.03, and energies are extrapolated to none. At each density, rigid molecules with extended chains were packed from random starts, the learned potential PET-MAD-S with D3 relaxed and varied the best of those, and DFT relaxed the lowest few. The free molecule is the lowest of up to four conformers, with its chain extended.", "known_errors": "This kind of calculation missed our marks against measured monolayers, each of which was compared at its measured density, or else at the one with the lowest energy per molecule. For 33 layers the change of work function was off by 0.5 to 0.6 eV (69 to 87%, by the functional), mostly too negative, which is about as poor as guessing one value. Only 8 of those were measured from a clean face, and there rev-vdW-DF2 was off by 0.4 eV (56%). The tilts of 22 were off by 23° (109%), mostly too large. The thicknesses of 13 were off by 18%, and the densities of 18 by 19%, both mostly too small. The energies are unchecked. A second, harder search of 55 random layers found a packing over 0.1 eV lower for 3 of them, by up to 0.3 eV (16%). It moved their changes of work function, which depend strongly on the packing, by about 0.14 eV (12%) on average, and by up to 1.6 eV. Finer k-points moved 16 layers' energies by at most 0.02 eV (0.3% on average). The layer is a perfect crystal with at most three molecules in its cell, on a flat face. So small a cell can space the heads unevenly, which overstates a layer's crowding. A real layer has disordered chains, domains and pinholes, and may rebuild the face, as thiolates do on Cu, Ag and Au by binding adatoms. The search started from the stated form of the head, with acidic protons free to move, so another form may be lower. No barrier to forming the layer, or to its falling apart, was calculated. The energies leave out the entropy that a gas loses on binding, and any solvent, so they don't by themselves say which density forms. ", "face": {"name": "bare tetragonal W₂N(001), of the β-Mo₂N type, with an N-rich top layer", "made": "The slab was cut from the bulk crystal, with 4 atomic layers. The lowest 2 are held at the bulk's places. A wide search with a learned potential then found this form, in which the second layer's N have moved up into the top one. In rev-vdW-DF2, in our DFT code and a larger cell, it's 2.9 eV per nm² lower than the relaxed cut. It keeps the lattice constants of r²SCAN+rVV10, and was relaxed again in each layer's own cell.", "caveat": "This ordered crystal is a model of the cubic phase, whose N atoms are disordered. In r²SCAN+rVV10 this slab can have weak magnetic moments, which may be an artefact of the functional. The values here are with no spin. A layer may bind the face as it was cut so much more strongly as to undo this form, which the search didn't try."}, "molecule": {"formula": "C₈H₁₉N", "smiles": "NCCCCCCCC", "R": "octyl"}, "equation": "R–NH₂ → RNH₂*", "notation": "* marks what is on the face, and a negative energy is downhill from the clean face and the gas. A tilt is from the face's normal, and the thickness runs from the clean face's highest atom to each molecule's highest, both other than H, and is averaged over the cell's molecules. The change of work function is that of the vacuum level over the face, against that under the slab.", "layers": [{"molecules_per_nm²": 5.46, "area_per_molecule_Å²": 18.3, "molecules_in_the_cell": 1, "k_points": "10×10", "energy_of_the_equation_per_molecule_eV": {"rev-vdW-DF2": -1.78, "r²SCAN+rVV10": -1.94, "optB88-vdW": -2.05, "BEEF-vdW": -1.2}, "energy_per_area_in_rev-vdW-DF2_eV_per_nm²": -9.7, "change_of_work_function_eV": {"rev-vdW-DF2": -2.41, "r²SCAN+rVV10": -2.36, "optB88-vdW": -2.4}, "work_function_of_the_clean_slab_eV": {"rev-vdW-DF2": 4.0, "r²SCAN+rVV10": 3.64, "optB88-vdW": 4.0, "BEEF-vdW": 3.95}, "tilt_of_each_tail_degrees": [21], "thickness_Å": 11.4, "gauche_bonds_within_the_cell's_tails": 0, "each_molecule's_bonds_to_the_face_Å": ["N–W 2.26"], "packings_relaxed_with_the_potential": 60, "DFT's_other_packings_above_it_eV_per_molecule": [0.0, 0.03]}, {"molecules_per_nm²": 3.64, "area_per_molecule_Å²": 27.5, "molecules_in_the_cell": 2, "k_points": "5×7", "energy_of_the_equation_per_molecule_eV": {"rev-vdW-DF2": -1.86, "r²SCAN+rVV10": -2.04, "optB88-vdW": -2.1, "BEEF-vdW": -1.29}, "energy_per_area_in_rev-vdW-DF2_eV_per_nm²": -6.8, "change_of_work_function_eV": {"rev-vdW-DF2": -2.06, "r²SCAN+rVV10": -1.99, "optB88-vdW": -2.06}, "work_function_of_the_clean_slab_eV": {"rev-vdW-DF2": 4.01, "r²SCAN+rVV10": 3.65, "optB88-vdW": 4.02, "BEEF-vdW": 3.97}, "tilt_of_each_tail_degrees": [49, 55], "thickness_Å": 8.3, "gauche_bonds_within_the_cell's_tails": 0, "each_molecule's_bonds_to_the_face_Å": ["N–W 2.27", "N–W 2.27"], "packings_relaxed_with_the_potential": 80, "DFT's_other_packings_above_it_eV_per_molecule": [0.02, 0.04]}], "between_the_densities": {"molecules_per_nm²_with_the_lowest_energy_per_molecule": {"rev-vdW-DF2": 3.64, "r²SCAN+rVV10": 3.64, "optB88-vdW": 3.64, "BEEF-vdW": 3.64}, "one_density_is_within_0.05_eV_of_the_lowest_in_every_method": true, "energy_of_each_added_molecule_eV": {"from 3.64 to 5.46 per nm²": {"rev-vdW-DF2": -1.6, "r²SCAN+rVV10": -1.8, "optB88-vdW": -1.9, "BEEF-vdW": -1.0}}, "note": "An added molecule's energy is a small difference between two layers, which magnifies their errors several times."}, "structure_of_one_layer": {"molecules_per_nm²": 5.46, "cell_Å": [[3.026, -3.026, 0.0], [3.026, 3.026, 0.0], [0.0, 0.0, 36.0]], "atoms_Å": ["W 3.03 -0.00 1.00 held", "N 1.51 -1.51 1.14 held", "W 0.00 0.00 1.29 held", "W 1.51 1.51 2.96 held", "N 3.03 0.00 3.10 held", "W 1.51 -1.51 3.25 held", "W -0.01 -0.03 5.08", "W 3.01 0.06 5.16", "W 4.62 1.52 7.01", "W 4.40 -1.47 7.01", "N -0.02 -0.08 7.18", "N 2.97 0.14 7.29", "N 4.36 1.71 9.25", "C 4.76 0.76 10.30", "C 4.01 1.04 11.61", "C 4.27 0.03 12.73", "C 3.44 0.32 13.98", "C 3.65 -0.67 15.12", "C 2.78 -0.38 16.35", "C 3.00 -1.36 17.50", "C 2.12 -1.09 18.71", "H 4.72 2.67 9.44", "H 3.33 1.79 9.24", "H 5.85 0.82 10.43", "H 4.52 -0.26 9.92", "H 4.26 2.06 11.96", "H 2.93 1.05 11.38", "H 5.34 0.02 12.99", "H 4.03 -0.99 12.36", "H 3.67 1.34 14.33", "H 2.37 0.34 13.70", "H 3.43 -1.70 14.76", "H 4.72 -0.67 15.41", "H 1.72 -0.39 16.05", "H 2.99 0.65 16.70", "H 4.07 -1.33 17.80", "H 2.83 -2.39 17.13", "H 1.05 -1.15 18.45", "H 2.31 -0.09 19.13", "H 2.31 -1.83 19.51"]}, "run_times": ["rev-vdW-DF2 relaxation of a molecule in VASP, with the learned potential PET-MAD-S choosing the steps, 2 runs (28 atoms): 209 to 240 s each on 32 vCPUs (AMD EPYC, Intel Xeon).", "single points of a molecule in VASP, in rev-vdW-DF2, optB88-vdW, BEEF-vdW (28 atoms): 288 s on 32 vCPUs (AMD EPYC).", "single points of a molecule in VASP, in r²SCAN+rVV10 (28 atoms): 267 s on 32 vCPUs (AMD EPYC).", "search over packings with the learned potential PET-MAD-S and D3 (40 atoms): 124 s on 16 vCPUs (Intel Xeon).", "rev-vdW-DF2 relaxation in VASP, with the learned potential PET-MAD-S choosing the steps, 7 runs (12 to 40 atoms): 324 to 4,592 s each on 16 vCPUs (AMD EPYC, Intel Xeon).", "single points in VASP, in rev-vdW-DF2, optB88-vdW, BEEF-vdW, 3 runs (12 to 40 atoms): 748 to 2,963 s each on 16 vCPUs (AMD EPYC, Intel Xeon).", "single points in VASP, in r²SCAN+rVV10, 4 runs (12 to 92 atoms): 1,068 to 4,390 s each on 32 vCPUs (AMD EPYC, Intel Xeon).", "single points in VASP, in rev-vdW-DF2, with spin (40 atoms): 742 s on 16 vCPUs (AMD EPYC).", "search over packings with the learned potential PET-MAD-S and D3 (92 atoms): 470 s on 32 vCPUs (Intel Xeon).", "rev-vdW-DF2 relaxation in VASP, with the learned potential PET-MAD-S choosing the steps, 3 runs (92 atoms): 3,492 to 6,394 s each on 32 vCPUs (AMD EPYC, Intel Xeon).", "single points in VASP, in rev-vdW-DF2, optB88-vdW, BEEF-vdW (92 atoms): 3,799 s on 32 vCPUs (AMD EPYC).", "single points in VASP, in rev-vdW-DF2, with spin (92 atoms): 1,219 s on 32 vCPUs (Intel Xeon)."]}